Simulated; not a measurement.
{"series": "Reactions with Si(CH3)3(N(CH3)2) in the gas: exchange of ligands, by its Si–N(CH3)2, at a precursor's Cl", "what_changes": "the precursor, which may be a fragment of one or the product of its earlier exchanges, and may never have been made", "about": "These values are gathered from the members' own records, and the series may have further members that aren't given here. A pair of members is compared in the methods that have both. The methods disagree on it if two put it in opposite orders, each by more than any stated margin, and it's otherwise too close to tell if one is within that margin. Signs are counted likewise. A percentage is null where the mean size is within the margin. Agreement between methods doesn't show that they're right.", "quantities": [{"quantity": "the reaction's enthalpy at 298 K, in kJ/mol", "methods_and_checks": ["Single points in def2-TZVPD in PySCF, on ωB97X-D3(BJ) structures (or in a few cases ωB97X-V's) that the learned potential OrbMol-v2 proposed, with harmonic thermal terms. Each is one reaction of free molecules in the gas, which was listed by rule, and the pair may react faster in another way. Against measurements on small molecules, ωB97M-V missed three of our five marks. Its reaction enthalpies are off by 7 kJ/mol on average (8%) in 27 cases with no transition metal, which passed, and by 20 (24%) in 14 with one, which missed. Its 16 rates of abstraction are off threefold on average, which passed. Its 12 other rates are off twentyfold, and their changes between like cases by 106%, which missed. The worst are its only two of transition metals: Ti(NMe2)4 with NH3 is ten million times too slow, for no known reason, and Fe(CO)4 with H2, which changes spin, 20,000 times too fast. Its 20 activation energies are off by 7 kJ/mol (42%), which missed. In that order CCSD(T), which lacks that Ti case, is off by 6%, 16%, elevenfold, eightfold and 21%. Four more cases have no calculated rate. Nearly all the rates are of silanes and germanes, and none is of Mo, W, Ru, Rh or Ir, nor of an exchange between centres, a silylation, an addition to an oxo or a transfer of O."], "members": [{"member": "Al(CH3)2Cl + Si(CH3)3(N(CH3)2) → Al(N(CH3)2)(CH3)2 + SiCl(CH3)3", "ωB97M-V": 18.5, "PW6B95-D3(BJ)": 16.5, "PBE0-D3(BJ)": 17.1, "r²SCAN-D4": 15.8}, {"member": "BCl3 + Si(CH3)3(N(CH3)2) → BCl2N(CH3)2 + SiCl(CH3)3", "note": "Its own record has doubts.", "ωB97M-V": -123.1, "PW6B95-D3(BJ)": -125.6, "PBE0-D3(BJ)": -124.6, "r²SCAN-D4": -122.6}, {"member": "CuCl + Si(CH3)3(N(CH3)2) → Cu(N(CH3)2) + SiCl(CH3)3", "note": "Its own record has doubts.", "ωB97M-V": 96.9, "PW6B95-D3(BJ)": 89.3, "PBE0-D3(BJ)": 87.1, "r²SCAN-D4": 69.5}, {"member": "InCl3 + Si(CH3)3(N(CH3)2) → In(N(CH3)2)Cl2 + SiCl(CH3)3", "note": "Its own record has doubts.", "ωB97M-V": 31.5, "PW6B95-D3(BJ)": 30.9, "PBE0-D3(BJ)": 29.2, "r²SCAN-D4": 28.2}, {"member": "NiCl2 + Si(CH3)3(N(CH3)2) → Ni(N(CH3)2)Cl + SiCl(CH3)3 (NiCl2 as a triplet) (Ni(N(CH3)2)Cl as a triplet)", "note": "Its own record has doubts.", "ωB97M-V": 4.9, "PW6B95-D3(BJ)": -4.1, "PBE0-D3(BJ)": -7.1, "r²SCAN-D4": -10.4}, {"member": "RhCl3 + Si(CH3)3(N(CH3)2) → Rh(N(CH3)2)Cl2 + SiCl(CH3)3 (Rh(N(CH3)2)Cl2 as a triplet)", "note": "Its own record has doubts.", "ωB97M-V": -100.7, "PW6B95-D3(BJ)": -103.8, "PBE0-D3(BJ)": -113.1, "r²SCAN-D4": -122.5}, {"member": "ScCl3 + Si(CH3)3(N(CH3)2) → Sc(N(CH3)2)Cl2 + SiCl(CH3)3", "note": "Its own record has doubts.", "ωB97M-V": 23.7, "PW6B95-D3(BJ)": 20.5, "PBE0-D3(BJ)": 18.9, "r²SCAN-D4": 19.3}, {"member": "SiHCl3 + Si(CH3)3(N(CH3)2) → SiHCl2N(CH3)2 + SiCl(CH3)3", "note": "Its own record has doubts.", "ωB97M-V": -41.1, "PW6B95-D3(BJ)": -42.2, "PBE0-D3(BJ)": -42.6, "r²SCAN-D4": -41.4}, {"member": "SnCl2 + Si(CH3)3(N(CH3)2) → Sn(N(CH3)2)Cl + SiCl(CH3)3", "ωB97M-V": 17.5, "PW6B95-D3(BJ)": 16.5, "PBE0-D3(BJ)": 13.9, "r²SCAN-D4": 9.9}], "agreement": {"margin": 4.0, "all methods": {"on_each_member's_sign": {"agree": 8, "disagree": 1}, "on_each_pair's_order": {"agree": 32, "disagree": 0, "too_close_to_tell": 4}}, "PW6B95-D3(BJ) against ωB97M-V": {"on_each_member's_sign": {"agree": 8, "disagree": 1}, "on_each_pair's_order": {"agree": 33, "disagree": 0, "too_close_to_tell": 3}, "mean_difference": -3.34, "mean_absolute_difference_as_percent_of_the_mean_size": 6.6, "mean_absolute_difference_in_changes_between_members_as_percent_of_their_mean_size": 4.1}, "PBE0-D3(BJ) against ωB97M-V": {"on_each_member's_sign": {"agree": 8, "disagree": 1}, "on_each_pair's_order": {"agree": 34, "disagree": 0, "too_close_to_tell": 2}, "mean_difference": -5.48, "mean_absolute_difference_as_percent_of_the_mean_size": 10.8, "mean_absolute_difference_in_changes_between_members_as_percent_of_their_mean_size": 6.7}, "r²SCAN-D4 against ωB97M-V": {"on_each_member's_sign": {"agree": 8, "disagree": 1}, "on_each_pair's_order": {"agree": 33, "disagree": 0, "too_close_to_tell": 3}, "mean_difference": -9.14, "mean_absolute_difference_as_percent_of_the_mean_size": 18.2, "mean_absolute_difference_in_changes_between_members_as_percent_of_their_mean_size": 14.5}}}, {"quantity": "the enthalpy of the fastest path's highest saddle over the free reactants at 298 K, in kJ/mol", "methods_and_checks": ["Single points in def2-TZVPD in PySCF, on ωB97X-D3(BJ) structures (or in a few cases ωB97X-V's) that the learned potential OrbMol-v2 proposed, with harmonic thermal terms. Each is one reaction of free molecules in the gas, which was listed by rule, and the pair may react faster in another way. Against measurements on small molecules, ωB97M-V missed three of our five marks. Its reaction enthalpies are off by 7 kJ/mol on average (8%) in 27 cases with no transition metal, which passed, and by 20 (24%) in 14 with one, which missed. Its 16 rates of abstraction are off threefold on average, which passed. Its 12 other rates are off twentyfold, and their changes between like cases by 106%, which missed. The worst are its only two of transition metals: Ti(NMe2)4 with NH3 is ten million times too slow, for no known reason, and Fe(CO)4 with H2, which changes spin, 20,000 times too fast. Its 20 activation energies are off by 7 kJ/mol (42%), which missed. In that order CCSD(T), which lacks that Ti case, is off by 6%, 16%, elevenfold, eightfold and 21%. Four more cases have no calculated rate. Nearly all the rates are of silanes and germanes, and none is of Mo, W, Ru, Rh or Ir, nor of an exchange between centres, a silylation, an addition to an oxo or a transfer of O."], "members": [{"member": "Al(CH3)2Cl + Si(CH3)3(N(CH3)2) → Al(N(CH3)2)(CH3)2 + SiCl(CH3)3", "ωB97M-V": 27.0, "PW6B95-D3(BJ)": 22.7, "PBE0-D3(BJ)": 27.2, "r²SCAN-D4": 27.7}, {"member": "BCl3 + Si(CH3)3(N(CH3)2) → BCl2N(CH3)2 + SiCl(CH3)3", "note": "Its own record has doubts.", "ωB97M-V": -4.6, "PW6B95-D3(BJ)": -2.8, "PBE0-D3(BJ)": -4.4, "r²SCAN-D4": 2.3}, {"member": "InCl3 + Si(CH3)3(N(CH3)2) → In(N(CH3)2)Cl2 + SiCl(CH3)3", "note": "Its own record has doubts.", "ωB97M-V": 22.6, "PW6B95-D3(BJ)": 24.5, "PBE0-D3(BJ)": 24.8, "r²SCAN-D4": 22.4}, {"member": "NiCl2 + Si(CH3)3(N(CH3)2) → Ni(N(CH3)2)Cl + SiCl(CH3)3 (NiCl2 as a triplet) (Ni(N(CH3)2)Cl as a triplet)", "note": "Its own record has doubts.", "ωB97M-V": 24.7, "PW6B95-D3(BJ)": 17.9, "PBE0-D3(BJ)": 18.9, "r²SCAN-D4": 13.5}, {"member": "RhCl3 + Si(CH3)3(N(CH3)2) → Rh(N(CH3)2)Cl2 + SiCl(CH3)3 (Rh(N(CH3)2)Cl2 as a triplet)", "note": "Its own record has doubts.", "ωB97M-V": -100.9, "PW6B95-D3(BJ)": -98.9, "PBE0-D3(BJ)": -100.8, "r²SCAN-D4": -102.5}, {"member": "ScCl3 + Si(CH3)3(N(CH3)2) → Sc(N(CH3)2)Cl2 + SiCl(CH3)3", "note": "Its own record has doubts.", "ωB97M-V": 4.4, "PW6B95-D3(BJ)": 0.7, "PBE0-D3(BJ)": 1.7, "r²SCAN-D4": 4.2}, {"member": "SiHCl3 + Si(CH3)3(N(CH3)2) → SiHCl2N(CH3)2 + SiCl(CH3)3", "note": "Its own record has doubts.", "ωB97M-V": 82.6, "PW6B95-D3(BJ)": 78.4, "PBE0-D3(BJ)": 82.1, "r²SCAN-D4": 88.7}, {"member": "SnCl2 + Si(CH3)3(N(CH3)2) → Sn(N(CH3)2)Cl + SiCl(CH3)3", "ωB97M-V": 48.6, "PW6B95-D3(BJ)": 49.5, "PBE0-D3(BJ)": 49.2, "r²SCAN-D4": 48.0}], "agreement": {"margin": 4.0, "all methods": {"on_each_member's_sign": {"agree": 6, "disagree": 0, "too_close_to_tell": 2}, "on_each_pair's_order": {"agree": 24, "disagree": 0, "too_close_to_tell": 4}}, "PW6B95-D3(BJ) against ωB97M-V": {"on_each_member's_sign": {"agree": 6, "disagree": 0, "too_close_to_tell": 2}, "on_each_pair's_order": {"agree": 24, "disagree": 0, "too_close_to_tell": 4}, "mean_difference": -1.55, "mean_absolute_difference_as_percent_of_the_mean_size": 8.1, "mean_absolute_difference_in_changes_between_members_as_percent_of_their_mean_size": 7.1}, "PBE0-D3(BJ) against ωB97M-V": {"on_each_member's_sign": {"agree": 7, "disagree": 0, "too_close_to_tell": 1}, "on_each_pair's_order": {"agree": 25, "disagree": 0, "too_close_to_tell": 3}, "mean_difference": -0.712, "mean_absolute_difference_as_percent_of_the_mean_size": 3.9, "mean_absolute_difference_in_changes_between_members_as_percent_of_their_mean_size": 4.6}, "r²SCAN-D4 against ωB97M-V": {"on_each_member's_sign": {"agree": 7, "disagree": 0, "too_close_to_tell": 1}, "on_each_pair's_order": {"agree": 25, "disagree": 0, "too_close_to_tell": 3}, "mean_difference": -0.0125, "mean_absolute_difference_as_percent_of_the_mean_size": 8.7, "mean_absolute_difference_in_changes_between_members_as_percent_of_their_mean_size": 10.4}}}]}